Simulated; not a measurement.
{"title": "Ordered monolayers of R–SH (R = 1H,1H,2H,2H-perfluorohexyl) on bare Ag(111)", "method": "Plane-wave PAW DFT in VASP 6.6.1, at 0 K with no vibrations. rev-vdW-DF2 relaxed the structures, and r²SCAN+rVV10, optB88-vdW and BEEF-vdW are single points on those. The three vdW-DFs use VASP's recommended PAW datasets at 500 eV, and r²SCAN+rVV10 harder ones at 600 eV. The single points have real-space projectors, a dipole correction and on a metal a finer mesh of k-points than the relaxations. Smearing is Gaussian, of 0.15 eV on a metal and otherwise 0.03, and energies are extrapolated to none. At each density, rigid molecules with extended chains were packed from random starts, the learned potential PET-MAD-S with D3 relaxed and varied the best of those, and DFT relaxed the lowest few. The free molecule is the lowest of up to four conformers, with its chain extended.", "known_errors": "This kind of calculation missed our marks against measured monolayers, each of which was compared at its measured density, or else at the one with the lowest energy per molecule. For 33 layers the change of work function was off by 0.5 to 0.6 eV (69 to 87%, by the functional), mostly too negative, which is about as poor as guessing one value. Only 8 of those were measured from a clean face, and there rev-vdW-DF2 was off by 0.4 eV (56%). The tilts of 22 were off by 23° (109%), mostly too large. The thicknesses of 13 were off by 18%, and the densities of 18 by 19%, both mostly too small. The energies are unchecked. A second, harder search of 55 random layers found a packing over 0.1 eV lower for 3 of them, by up to 0.3 eV (16%). It moved their changes of work function, which depend strongly on the packing, by about 0.14 eV (12%) on average, and by up to 1.6 eV. Finer k-points moved 16 layers' energies by at most 0.02 eV (0.3% on average). The layer is a perfect crystal with at most three molecules in its cell, on a flat face. So small a cell can space the heads unevenly, which overstates a layer's crowding. A real layer has disordered chains, domains and pinholes, and may rebuild the face, as thiolates do on Cu, Ag and Au by binding adatoms. The search started from the stated form of the head, with acidic protons free to move, so another form may be lower. No barrier to forming the layer, or to its falling apart, was calculated. The energies leave out the entropy that a gas loses on binding, and any solvent, so they don't by themselves say which density forms. ", "face": {"name": "bare Ag(111)", "made": "The slab was cut from the bulk crystal, with 4 atomic layers. The lowest 2 are held at the bulk's places. It keeps the lattice constants of r²SCAN+rVV10, and was relaxed again in each layer's own cell."}, "molecule": {"formula": "C₆H₅F₉S", "smiles": "SCCC(F)(F)C(F)(F)C(F)(F)C(F)(F)F", "R": "1H,1H,2H,2H-perfluorohexyl"}, "equation": "R–SH → RS* + ½ H₂", "notation": "* marks what is on the face, and a negative energy is downhill from the clean face and the gas. A tilt is from the face's normal, and the thickness runs from the clean face's highest atom to each molecule's highest, both other than H, and is averaged over the cell's molecules. The change of work function is that of the vacuum level over the face, against that under the slab.", "layers": [{"molecules_per_nm²": 3.47, "area_per_molecule_Å²": 28.8, "molecules_in_the_cell": 1, "k_points": "8×8", "energy_of_the_equation_per_molecule_eV": {"rev-vdW-DF2": -1.12, "r²SCAN+rVV10": -1.38, "optB88-vdW": -1.42, "BEEF-vdW": -0.88}, "energy_per_area_in_rev-vdW-DF2_eV_per_nm²": -3.9, "change_of_work_function_eV": {"rev-vdW-DF2": 0.96, "r²SCAN+rVV10": 1.05, "optB88-vdW": 0.97, "BEEF-vdW": 1.18}, "work_function_of_the_clean_slab_eV": {"rev-vdW-DF2": 4.76, "r²SCAN+rVV10": 4.51, "optB88-vdW": 4.77, "BEEF-vdW": 4.63}, "tilt_of_each_tail_degrees": [39], "thickness_Å": 9.2, "gauche_bonds_within_the_cell's_tails": 0, "each_molecule's_bonds_to_the_face_Å": ["S–Ag 2.51, S–Ag 2.52, S–Ag 2.97"], "packings_relaxed_with_the_potential": 58, "DFT's_other_packings_above_it_eV_per_molecule": [0.03, 0.08]}, {"molecules_per_nm²": 2.78, "area_per_molecule_Å²": 36.0, "molecules_in_the_cell": 1, "k_points": "6×9", "energy_of_the_equation_per_molecule_eV": {"rev-vdW-DF2": -1.12, "r²SCAN+rVV10": -1.4, "optB88-vdW": -1.41, "BEEF-vdW": -0.84}, "energy_per_area_in_rev-vdW-DF2_eV_per_nm²": -3.1, "change_of_work_function_eV": {"rev-vdW-DF2": 0.34, "r²SCAN+rVV10": 0.41, "optB88-vdW": 0.37, "BEEF-vdW": 0.52}, "work_function_of_the_clean_slab_eV": {"rev-vdW-DF2": 4.77, "r²SCAN+rVV10": 4.53, "optB88-vdW": 4.79, "BEEF-vdW": 4.65}, "tilt_of_each_tail_degrees": [54], "thickness_Å": 8.0, "gauche_bonds_within_the_cell's_tails": 0, "each_molecule's_bonds_to_the_face_Å": ["S–Ag 2.52, S–Ag 2.52, S–Ag 3.04"], "packings_relaxed_with_the_potential": 54, "DFT's_other_packings_above_it_eV_per_molecule": [0.01, 0.04]}, {"molecules_per_nm²": 2.32, "area_per_molecule_Å²": 43.2, "molecules_in_the_cell": 1, "k_points": "5×8", "energy_of_the_equation_per_molecule_eV": {"rev-vdW-DF2": -1.14, "r²SCAN+rVV10": -1.43, "optB88-vdW": -1.42, "BEEF-vdW": -0.8}, "energy_per_area_in_rev-vdW-DF2_eV_per_nm²": -2.6, "change_of_work_function_eV": {"rev-vdW-DF2": 0.24, "r²SCAN+rVV10": 0.29, "optB88-vdW": 0.26, "BEEF-vdW": 0.39}, "work_function_of_the_clean_slab_eV": {"rev-vdW-DF2": 4.78, "r²SCAN+rVV10": 4.53, "optB88-vdW": 4.79, "BEEF-vdW": 4.65}, "tilt_of_each_tail_degrees": [64], "thickness_Å": 7.1, "gauche_bonds_within_the_cell's_tails": 0, "each_molecule's_bonds_to_the_face_Å": ["S–Ag 2.52, S–Ag 2.54"], "packings_relaxed_with_the_potential": 65, "DFT's_other_packings_above_it_eV_per_molecule": [0.07, 0.08]}], "between_the_densities": {"molecules_per_nm²_with_the_lowest_energy_per_molecule": {"rev-vdW-DF2": 2.32, "r²SCAN+rVV10": 2.32, "optB88-vdW": 2.32, "BEEF-vdW": 3.47}, "one_density_is_within_0.05_eV_of_the_lowest_in_every_method": true, "energy_of_each_added_molecule_eV": {"from 2.32 to 2.78 per nm²": {"rev-vdW-DF2": -1.0, "r²SCAN+rVV10": -1.2, "optB88-vdW": -1.3, "BEEF-vdW": -1.0}, "from 2.78 to 3.47 per nm²": {"rev-vdW-DF2": -1.1, "r²SCAN+rVV10": -1.3, "optB88-vdW": -1.5, "BEEF-vdW": -1.0}}, "note": "An added molecule's energy is a small difference between two layers, which magnifies their errors several times."}, "structure_of_one_layer": {"molecules_per_nm²": 3.47, "cell_Å": [[2.883, 4.993, 0.0], [-2.883, 4.993, 0.0], [0.0, 0.0, 36.0]], "atoms_Å": ["Ag -1.44 4.16 1.00 held", "Ag 0.00 3.33 3.35 held", "Ag 1.44 2.51 5.69", "Ag -0.00 6.69 7.98", "Ag 0.00 1.66 1.00 held", "Ag -1.44 5.82 3.35 held", "Ag 0.00 4.99 5.69", "Ag 1.47 4.21 8.12", "Ag 0.00 6.66 1.00 held", "Ag 1.44 5.82 3.35 held", "Ag 2.88 4.98 5.73", "Ag -1.47 4.19 8.11", "Ag 1.44 4.16 1.00 held", "Ag 0.00 8.32 3.35 held", "Ag 1.44 7.50 5.68", "Ag 0.00 1.67 8.01", "S 2.89 8.77 10.11", "C 2.80 10.20 11.28", "C 4.15 10.41 11.95", "C 4.01 11.33 13.15", "F 3.07 10.83 14.03", "F 3.55 12.58 12.76", "C 5.34 11.54 13.94", "F 5.93 10.31 14.10", "F 6.17 12.31 13.16", "C 5.22 12.20 15.35", "F 4.47 11.41 16.16", "F 4.60 13.41 15.21", "C 6.57 12.45 16.11", "F 6.29 13.08 17.27", "F 7.18 11.29 16.38", "F 7.40 13.24 15.38", "H 2.46 11.10 10.74", "H 2.03 9.92 12.01", "H 4.88 10.86 11.25", "H 4.55 9.45 12.31"]}, "run_times": ["rev-vdW-DF2 relaxation of a molecule in VASP, with the learned potential PET-MAD-S choosing the steps (21 atoms): 427 s on 32 vCPUs (AMD EPYC).", "single points of a molecule in VASP, in rev-vdW-DF2, optB88-vdW, BEEF-vdW (21 atoms): 1,040 s on 32 vCPUs (AMD EPYC).", "single points of a molecule in VASP, in r²SCAN+rVV10 (21 atoms): 209 s on 32 vCPUs (AMD EPYC).", "rev-vdW-DF2 relaxation of a molecule in VASP, with the learned potential PET-MAD-S choosing the steps (2 atoms): 160 s on 8 vCPUs (AMD EPYC).", "single points of a molecule in VASP, in rev-vdW-DF2, optB88-vdW, BEEF-vdW (2 atoms): 206 s on 8 vCPUs (AMD EPYC).", "single points of a molecule in VASP, in r²SCAN+rVV10 (2 atoms): 183 s on 8 vCPUs (AMD EPYC).", "search over packings with the learned potential PET-MAD-S and D3, 3 runs (36 to 44 atoms): 195 to 279 s each on 16 vCPUs (AMD EPYC).", "rev-vdW-DF2 relaxation in VASP, with the learned potential PET-MAD-S choosing the steps, 17 runs (16 to 44 atoms): 473 to 4,415 s each on 16 vCPUs (AMD EPYC, Intel Xeon).", "single points in VASP, in rev-vdW-DF2, optB88-vdW, BEEF-vdW, 10 runs (16 to 44 atoms): 820 to 2,831 s each on 16 vCPUs (AMD EPYC, Intel Xeon).", "single points in VASP, in r²SCAN+rVV10, 6 runs (16 to 44 atoms): 1,841 to 4,202 s each on 32 vCPUs (AMD EPYC).", "single points in VASP, in rev-vdW-DF2, with spin, 3 runs (36 to 44 atoms): 655 to 1,220 s each on 16 vCPUs (AMD EPYC)."]}